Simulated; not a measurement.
{"formula": "Gd4Zr3O12", "space_group": "P1", "property": "Bader charges", "method": {"name": "r²SCAN, with Bader's analysis of the density", "program": "our DFT code", "known_error": "In our tests on over 100 crystals, our DFT code's and VASP's mean charges of an element differed by 0.01 e in the median, and by about 0.3 e at most, in perchlorates, where our DFT code's match a calculation with all the electrons."}, "notes": ["A Bader charge is not an oxidation state: in a salt it's usually smaller, and in an alloy it also counts how the atoms share the space.", "Our own script averages the atoms' charges, and gives any maximum of the density on a bond between two like atoms of a non-metal or metalloid to those atoms.", "The remaining notes are on the crystal's structure and ground state.", "The gap in r²SCAN is typically 20 to 30% too narrow, by our tests.", "r²SCAN can choose the wrong magnetic order, or give one to a crystal that really has none."], "caution": "The crystal's structure or ground state is in some doubt; see the notes after the results.", "structure": {"cell": {"a": 6.436, "b": 6.451, "c": 6.45, "alpha": 98.64, "beta": 99.85, "gamma": 99.16}, "sites": [["Gd", "1a", 0, 0, 0], ["Gd", "1a", 0.0926, 0.558, 0.254], ["Gd", "1a", 0.5329, 0.3015, 0.1723], ["Gd", "1a", 0.6974, 0.8347, 0.4734], ["Zr", "1a", 0.2514, 0.0898, 0.5564], ["Zr", "1a", 0.3866, 0.6921, 0.8578], ["Zr", "1a", 0.7775, 0.3944, 0.7242], ["O", "1a", 0.0728, 0.6033, 0.895], ["O", "1a", 0.2147, 0.2568, 0.302], ["O", "1a", 0.322, 0.7774, 0.5518], ["O", "1a", 0.3385, 0.0048, 0.9349], ["O", "1a", 0.4441, 0.3763, 0.7714], ["O", "1a", 0.4631, 0.6404, 0.1716], ["O", "1a", 0.5698, 0.1387, 0.4783], ["O", "1a", 0.7074, 0.7452, 0.8079], ["O", "1a", 0.8141, 0.5067, 0.4468], ["O", "1a", 0.8194, 0.2851, 0.0212], ["O", "1a", 0.9794, 0.1396, 0.6794], ["O", "1a", 0.988, 0.8807, 0.3076]], "relaxed_in": "r²SCAN", "starting_structure": "a guess, made by putting other elements into another crystal's structure, and relaxing or resizing it with learned potentials"}, "values": {"mean_charges_e": {"Gd": 2.15, "Zr": 2.67, "O": -1.38}, "mean_basin_volumes_Å3": {"Gd": 14.4, "Zr": 10.3, "O": 14.0}}, "ground_state": {"method": "r²SCAN", "program": "our DFT code", "energy_above_hull_meV_per_atom": 10, "magnetic_order": "ferrimagnetic"}, "notes_on_the_results": {"notes": ["The remaining notes are on the crystal's structure and ground state.", "The crystal lies 10 meV per atom above another structure of this formula, one built by analogy with a form of Y₄Zr₃O₁₂, in space group P-1.", "Its opposed Gd moments are equal, as in an antiferromagnet, and it counts as ferrimagnetic only because no symmetry relates their sites."]}, "run_times": {"this_property": ["Our DFT code, r²SCAN single point with Bader charges (19 atoms, 168 k-points, spin-polarised): 87 s on 16 vCPUs (AMD EPYC)."]}}